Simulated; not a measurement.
{"series": "Pairs of Hf on a site of La with a defect on a site of La in hexagonal La2O3, at the charge +2", "what_changes": "the partner", "about": "These values are gathered from the members' own records, and the series may have further members that aren't given here. A pair of members is compared in the methods that have both. The methods disagree on it if two put it in opposite orders, each by more than any stated margin, and it's otherwise too close to tell if one is within that margin. Signs are counted likewise. A percentage is null where the mean size is within the margin. Agreement between methods doesn't show that they're right.", "quantities": [{"quantity": "the relaxation volume with the Fermi level tied to the conduction band's edge, in Å³", "methods_and_checks": ["Plane-wave PAW DFT, from supercells' stresses, with each method on its own lattice. Against measurements, and as a share of their mean size, HSE06 missed the volumes of 12 dopants in Si, Ge, GaAs and diamond by 20% on average, the pressure shifts of 16 levels in Si, Ge, GaAs and InP by 19%, and the traceless dipoles of 6 defects in Si and diamond by 26%, with every clear sign right. Most of those levels' shifts are largely the band's own. No other host was checked, and so no oxide or nitride."], "members": [{"member": "Ge on a site of La", "HSE06": -2.9, "DD-r²SCAN": -5.7, "r²SCAN": -5.3}, {"member": "Hf on a site of La", "note": "This volume probably depends on the supercell.", "HSE06": -2.4, "DD-r²SCAN": -5.4, "r²SCAN": -4.9, "HSEsol": -4.5}, {"member": "Si on a site of La", "HSE06": -4.4, "DD-r²SCAN": -7.4, "r²SCAN": -7.2}, {"member": "Zr on a site of La", "HSE06": -6.6, "DD-r²SCAN": -8.9, "r²SCAN": -8.4}], "agreement": {"margin": 0.7, "all methods": {"on_each_member's_sign": {"agree": 4, "disagree": 0}, "on_each_pair's_order": {"agree": 5, "disagree": 0, "too_close_to_tell": 1}}, "DD-r²SCAN against HSE06": {"on_each_member's_sign": {"agree": 4, "disagree": 0}, "on_each_pair's_order": {"agree": 5, "disagree": 0, "too_close_to_tell": 1}, "mean_difference": -2.78, "mean_absolute_difference_as_percent_of_the_mean_size": 68.1, "mean_absolute_difference_in_changes_between_members_as_percent_of_their_mean_size": 16.3}, "r²SCAN against HSE06": {"on_each_member's_sign": {"agree": 4, "disagree": 0}, "on_each_pair's_order": {"agree": 5, "disagree": 0, "too_close_to_tell": 1}, "mean_difference": -2.38, "mean_absolute_difference_as_percent_of_the_mean_size": 58.3, "mean_absolute_difference_in_changes_between_members_as_percent_of_their_mean_size": 22.0}}}]}